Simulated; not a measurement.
{"formula": "RaCaGe", "space_group": "P4/nmm", "property": "band gap", "method": {"name": "HSE06, without phonons or spin–orbit coupling, but for the values that name the coupling", "program": "our DFT code", "known_error": "In our tests on 27 semiconductors to which it gave under 1 eV, HSE06 missed the measured gap by 0.2 eV on average."}, "notes": ["The change that spin–orbit coupling makes to the gap is from HSE06 made self-consistent with it.", "In our tests on 16 gaps under 4 eV, HSE06 with the coupling was 0.2 eV narrower than measured on average, and it can be 1 eV narrower in an ionic crystal.", "The remaining notes are on the crystal's structure and ground state.", "Nearly all the compounds of Ra from which the hull is built are copies of like elements' compounds, so a missing competing phase is likelier than usual."], "values": {"band_gap_eV": 0.48, "gap_type": "direct", "valence_top_at": "Γ", "conduction_bottom_at": "Γ", "least_direct_gap_eV": 0.48, "band_gap_with_spin_orbit_eV": 0.39, "least_direct_gap_with_spin_orbit_eV": 0.39}, "structure": {"origin_choice": 2, "cell": {"a": 5.139, "c": 8.11}, "sites": [["Ra", "2c", 0.25, 0.25, 0.3617], ["Ca", "2a", 0.75, 0.25, 0], ["Ge", "2c", 0.25, 0.25, 0.7884]], "relaxed_in": "r²SCAN", "starting_structure": "a guess, made by putting other elements into another crystal's structure, with its cell estimated from like compounds, by learned potentials and a fit to DFT's volumes"}, "ground_state": {"method": "r²SCAN", "program": "our DFT code", "energy_above_hull_meV_per_atom": 0, "band_gap_eV": 0.27, "band_gap_with_spin_orbit_eV": 0.19, "magnetic_order": "none"}, "repeats": [{"of": "relaxation and ground state", "report": ["VASP relaxed RaCaGe again in r²SCAN, from our DFT code's structure but with its own starting spins, with VASP's own PAW files and energies of the elements. Our DFT code's values are in brackets.", "It has space group P4/nmm, with a = 5.138 Å (5.139 Å), c = 8.107 Å (8.110 Å), and no atom shifted by more than 0.005 Å within the cell.", "Formation energy: −0.648 eV per atom (−0.645).", "Volume: 35.68 Å³ per atom (35.70).", "Gap in HSE06: 0.50 eV (0.48).", "Gap in r²SCAN: 0.28 eV (0.27).", "For the gap, VASP ran HSE06 on a coarse k-mesh. Its gap is corrected by the change in our DFT code's from that mesh to the ground state's, which is −0.02 eV."], "run_times": {"this_calculation": ["The learned potential PET-OMat, finite-difference Hessian to precondition DFT's relaxation, 2 runs (6 atoms): 9 s each on 4 vCPUs (AMD EPYC).", "Our DFT code, HSE06 single point with band energies (6 atoms, 18 k-points, bands at 1 k-point): 5 s on 16 vCPUs (AMD EPYC)."]}}], "notes_on_the_results": {"notes": ["The coupling changes the ground state's gap by at most a third, and on average narrows its direct gaps by under a third of the least one, so the bands are taken not to be inverted by it.", "The remaining notes are on the crystal's structure and ground state.", "An estimate puts this formula's other structure higher. It rests on a stored DFT result in our DFT code's r²SCAN+rVV10, shifted by a fit to the scale of our DFT code's r²SCAN. Only the shift depends on a structure that a learned potential relaxed."]}, "run_times": {"this_property": ["Our DFT code, HSE06 single point with band energies, 2 runs (6 atoms, 64 k-points): 20 s (bands at 3 k-points) and 21 s (bands at 2 k-points) on 16 vCPUs (Intel Xeon).", "Our DFT code, HSE06+SOC single point (6 atoms, 64 k-points): 61 min on 32 vCPUs (Intel Xeon).", "Our DFT code, HSE06+SOC single point with band energies, 2 runs (6 atoms, 64 k-points, bands at 3 k-points): 62 to 63 min each on 32 vCPUs (Intel Xeon).", "Together these used 100 vCPU-hours."]}}